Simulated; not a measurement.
{"formula": "FrCuHfSe3", "space_group": "P2_1/m", "property": "orbital make-up of the electronic states", "method": {"name": "r²SCAN+rVV10, with Löwdin's projections of the states", "program": "our DFT code", "known_error": "In our tests on 61 crystals, our DFT code and VASP agreed within 0.05 eV on a centre and 1 point on a share nine times in ten, but another choice of orbitals often changes a share by 10 to 60% of itself, and typically moves a centre by 0.1 eV, or by 0.3 for an early metal's d and 0.7 for a metal's p."}, "notes": ["Our DFT code projects the states on free atoms' orbitals, made orthogonal by Löwdin's method, and our own script averages over energy, so counts and shares are approximate.", "A shell's centre is the mean energy of the middle 80% of its filled states, over all its element's atoms, and its marks are the means around their 10% and 90% points. Its count includes its share of the bonds, so a formally empty shell has one too.", "Energies are from the valence-band top, and states are counted down to −12 eV, or −17 for Hf 5d and Se 4p. A shell may have gaps between its marks, so its centre is a mean and needn't be a level. Weight in a distant band can pull a mark far out, and the centre too.", "The shares of the highest filled and the lowest empty state are means over any states that are degenerate with them. Those within 0.3 eV can differ, since a flatter band nearby can outweigh that state.", "The rest of the states lies in shells that aren't named, such as most elements' outer s, or in no orbital, as between the atoms. Most metals' empty p shells aren't projected on, so their neighbours' counts and shares take in part of that weight.", "These states are calculated without spin–orbit coupling, which would split Hf 5d and Se 4p.", "The remaining notes are on the crystal's structure and ground state.", "Nearly all the compounds of Fr from which the hull is built are copies of like elements' compounds, so a missing competing phase is likelier than usual.", "r²SCAN+rVV10 puts Cu's and Ag's filled d levels too high, so such a compound's gap is typically 0.6 to 1.1 eV too narrow, and can close."], "values": {"filled_shells": {"Cu 3d": {"electrons_per_atom": 9.7, "centre_eV": -2.39, "lower_mark_eV": -3.9, "upper_mark_eV": -1.1}, "Hf 5d": {"electrons_per_atom": 2.7, "centre_eV": null, "lower_mark_eV": null, "upper_mark_eV": -1.5}, "Se 4p": {"electrons_per_atom": 4.8, "centre_eV": -3.28, "lower_mark_eV": -5.1, "upper_mark_eV": -1.2}}, "shares_within_0.3_eV_of_the_valence_band_top_percent": {"Se 4p": 50, "Cu 3d": 38, "Hf 5d": 10, "the rest": 2}, "shares_within_0.3_eV_of_the_conduction_band_bottom_percent": {"Hf 5d": 74, "Se 4p": 12, "Cu 3d": 2, "the rest": 13}, "shares_of_the_highest_filled_state_percent": {"Se 4p": 56, "Cu 3d": 35, "Hf 5d": 8, "the rest": 1}, "shares_of_the_lowest_empty_state_percent": {"Hf 5d": 76, "Se 4p": 8, "Cu 3d": 1, "the rest": 15}}, "structure": {"cell": {"a": 9.383, "b": 3.911, "c": 10.096, "beta": 116.35}, "sites": [["Fr", "2e", 0.2392, 0.25, 0.265], ["Cu", "2e", 0.0821, 0.25, 0.6014], ["Hf", "2e", 0.689, 0.25, 0.1619], ["Se", "2e", 0.126, 0.25, 0.8576], ["Se", "2e", 0.5207, 0.25, 0.8593], ["Se", "2e", 0.7875, 0.25, 0.4457]], "relaxed_in": "r²SCAN+rVV10", "starting_structure": "a guess, made by putting other elements into another crystal's structure, with its cell estimated from like compounds, by learned potentials and a fit to DFT's volumes"}, "ground_state": {"method": "r²SCAN+rVV10", "program": "our DFT code", "energy_above_hull_meV_per_atom": 0, "magnetic_order": "none"}, "notes_on_the_results": {"notes": ["Part of Hf 5d lies far down, among the s bands, which pull its lower mark down to −11.0 eV, and can pull its centre too, which comes out at −4.02 eV, so neither is given as a value."]}, "run_times": {"this_property": ["Our DFT code, r²SCAN+rVV10 single point with density of states (12 atoms, 128 k-points, 588-point k-mesh for the density of states): 77 s on 16 vCPUs (Intel Xeon)."]}}